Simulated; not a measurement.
{"formula": "RaSr2P2", "space_group": "P-3m1", "property": "Bader charges", "method": {"name": "r²SCAN+rVV10, with Bader's analysis of the density", "program": "our DFT code", "known_error": "In our tests on over 100 crystals, our DFT code's and VASP's mean charges of an element differed by 0.01 e in the median, and by about 0.3 e at most, in perchlorates, where our DFT code's match a calculation with all the electrons."}, "notes": ["A Bader charge is not an oxidation state: in a salt it's usually smaller, and in an alloy it also counts how the atoms share the space.", "Our own script averages the atoms' charges, and gives any maximum of the density on a bond between two like atoms of a non-metal or metalloid to those atoms.", "The values leave out spin–orbit coupling.", "The remaining notes are on the crystal's structure and ground state.", "Nearly all the compounds of Ra from which the hull is built are copies of like elements' compounds, so a missing competing phase is likelier than usual.", "The gap in r²SCAN+rVV10 is typically 20 to 30% too narrow, by our tests."], "values": {"mean_charges_e": {"Ra": 1.37, "Sr": 1.38, "P": -2.06}, "mean_basin_volumes_Å3": {"Ra": 34.8, "Sr": 22.4, "P": 48.1}}, "structure": {"cell": {"a": 5.024, "c": 8.044}, "sites": [["Ra", "1a", 0, 0, 0], ["Sr", "2d", "1/3", "2/3", 0.3556], ["P", "2d", "1/3", "2/3", 0.7481]], "relaxed_in": "r²SCAN+rVV10", "starting_structure": "a guess, made by putting other elements into another crystal's structure, with its cell estimated from like compounds, by learned potentials and a fit to DFT's volumes"}, "ground_state": {"method": "r²SCAN+rVV10", "program": "our DFT code", "energy_above_hull_meV_per_atom": 0, "magnetic_order": "none"}, "run_times": {"this_property": ["Our DFT code, r²SCAN+rVV10 single point with Bader charges (5 atoms, 288 k-points): 20 s on 4 vCPUs (Intel Xeon)."]}}